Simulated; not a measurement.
{"property": "local vibrational modes of a defect", "host": "orthorhombic Si₂N₂O", "formula": "Si2N2O", "defect": "N on a site of O", "symbol": "N_O", "charge": "-1", "space_group_of_the_host": "Cmc2_1", "series": ["Local modes of an atom on a site of O in orthorhombic Si₂N₂O", "Local modes of N_O in orthorhombic Si₂N₂O, by charge", "Local modes of N_O(-1) across hosts"], "method": "Every value is calculated by DFT, and not measured, in the plane-wave PAW program VASP 6.6.1, and is in the meta-GGA r²SCAN unless it's under another method's name. The cell has 80 sites, on the lattice of r²SCAN in our DFT code, with one mean-value k-point, a cutoff of 500 eV and the PAW files N_GW_new, O_GW_new and Si. Its charge has a uniform background, and its forces no correction for that. Each run began with a rough one in PBEsol, from neutral atoms, whose mismatch in charge can set off a BRMIX warning there. The form and spin that it starts from were the lowest at this charge in HSE06, in a search of many sites, shapes and spins in our DFT code, on an earlier build, in which this charge is stable for some Fermi levels. That leaves out states whose carrier spreads into the host's bands. Such a search misses a lower form in about 4% of cases. r²SCAN relaxed that start, and moved the light atom (N#1) by ±0.02 Å along three axes. The other force constants began as the perfect supercell's in r²SCAN, with guessed springs for new bonds. Those that a local mode needs were then calculated, by further moves along it, until at least 95% of it lay along calculated moves. That analysis is by our own code. To compare methods, the screened hybrid HSE06 and the GGAs PBEsol and RPBE were each set to relax the defect in that cell, and to move it there along the highest of those modes, up to three (only the highest of a degenerate set), allowing for a small change in their shape. All keep that one lattice. Each method's own would change its values. There is no dispersion term, spin–orbit coupling, temperature or zero-point expansion of the lattice.", "lab_check": "For modes of heavier atoms, r²SCAN passed a check against 45 measured lines in semiconductors, with none in an oxide. It found no mode for one. Its harmonic values of the rest were 2.0% off on average and 9% at worst, and its changes between defects in one host were 8% off, with the right sign in 269 of the 270 that were over 3%. HSE06 was about 2% off, and PBEsol and RPBE 3 to 4% too low. Over both H and heavier atoms, 45 isotope shifts were 4.6% off. Most of the measured lines were read in abstracts, reviews and tables, and no mode in a gap of the host's bands was among them.", "known_error": "In 95 defects in oxides, nitrides and other crystals with wide gaps, a cell of about twice this size changed local modes by 0.5% on average and 2.6% at most, but for one that relaxed otherwise. A 2×2×2 k-mesh changed those of about 120 defects by 0.2% on average and 3% at most. Harder PAW files at 950 eV changed 115 defects' modes by 0.5% on average and 7% at most. Moving every atom changed three defects' by at most 0.2%. A mode near a band's edge can count as local in one cell and not in another, and one can be missed if it's weakly localised, above all in a gap, or if it lies mostly on a displaced neighbour. Under 1,000 cm⁻¹ HSE06's values, which come from its forces, are now and then rough. ", "definitions": "A local mode here lies outside the perfect crystal's phonon bands (over 1% above their top, or in a gap and 2.5% clear of them), and has at least 30% of its kinetic energy on the light atoms and their neighbours. The defect's other atoms may have modes of their own, which are given apart, and only where they were calculated and lie over 2% above the bands. The point group is that of the atoms within about 3 Å of the defect, to 0.05 Å. Modes that it makes degenerate are given as one, at their mean, since the cell's shape and its k-points can split them, and can lower the point group too. Wavenumbers are harmonic unless they're called anharmonic, and are for each element's commonest isotope. Whether a mode shows in infrared absorption or Raman scattering isn't calculated. A light atom's force constants and own wavenumbers are with every other atom held, along its three principal axes, and aren't lines of a spectrum. Its quartiles are those of the wavenumbers among which its kinetic energy along that axis is shared once all atoms move. Inside the host's bands these are rough, since they rest mostly on the perfect crystal's force constants, and are no sharp lines. A small v is a vacancy.", "structure_in_r²SCAN": {"shape": "One N lies on a 2-fold site of O, with 2 Si at 1.62 Å.", "point_group": "Cs", "atoms_Å": {"N#1": "0.000 0.000 0.000", "Si#2": "-1.517 0.449 -0.337", "Si#3": "1.518 0.447 -0.336"}, "largest_force_left_eV/Å": 0.006}, "electrons_in_r²SCAN": {"net_spin_μB": 0, "least_gap_within_one_spin_at_the_k_point_eV": 5.16, "energies_of_other_net_spins_above_it_unrelaxed_eV": {"2 μB": 5.58}}, "top_of_the_host's_phonon_bands_in_r²SCAN": "1209 cm⁻¹, from the force constants of a perfect cell of 160 sites. Those lack the long-range field of the longest longitudinal optical waves, which may lie higher, or in a gap. Without that field a gap among the optical bands can also close, and a mode in it then isn't listed.", "local_modes": [{"r²SCAN_wavenumber_cm⁻¹": 1317, "degeneracy": 1, "lies": "9% above the host's phonon bands", "motion": "N#1 moves to and fro between Si#3 and Si#2, lengthening one distance as it shortens the other: an asymmetric stretch.", "shares_of_its_kinetic_energy": {"N#1": 0.75, "Si#2": 0.09, "Si#3": 0.09}, "moves_for_a_longest_of_1": {"N#1": "-1.00 0.00 0.00", "Si#2": "0.23 -0.06 0.05", "Si#3": "0.23 0.06 -0.05"}, "changes_of_bonds_with_those_moves": {"N#1–Si#3": 1.18, "N#1–Si#2": -1.18}, "isotopes_in_r²SCAN": [{"change": "¹⁵N in place of ¹⁴N at N#1", "wavenumber_cm⁻¹": 1284, "shift_cm⁻¹": -32.8}], "by_method_cm⁻¹": {"r²SCAN": 1317, "HSE06": 1335, "PBEsol": 1281, "RPBE": 1263}, "methods'_range_as_%_of_their_mean": 5.5}, {"r²SCAN_wavenumber_cm⁻¹": 800, "degeneracy": 1, "lies": "in the gap between the host's phonon bands, from 768 to 890 cm⁻¹, but so near them that the longest longitudinal optical waves, which the cell lacks, may reach it", "shares_of_its_kinetic_energy": {"Si#2": 0.27, "Si#3": 0.27, "N#1": 0.15}, "moves_for_a_longest_of_1": {"N#1": "0.00 -0.79 0.61", "Si#2": "-0.91 0.28 -0.18", "Si#3": "0.90 0.28 -0.20"}, "changes_of_bonds_with_those_moves": {"N#1–Si#3": 1.31, "N#1–Si#2": 1.32}, "isotopes_in_r²SCAN": [{"change": "¹⁵N in place of ¹⁴N at N#1", "wavenumber_cm⁻¹": 796, "shift_cm⁻¹": -3.8}], "by_method_cm⁻¹": {"r²SCAN": 800, "HSE06": 804, "PBEsol": 791, "RPBE": 796}, "methods'_range_as_%_of_their_mean": 1.7}], "light_atoms_in_r²SCAN": [{"atom": "N#1", "neighbours_Å": {"Si#3": 1.618, "Si#2": 1.618}, "angle_between_them_°": 139, "principal_axes": [{"axis": "-1.00 0.00 0.00", "force_constant_eV/Å²": 71.8, "own_wavenumber_cm⁻¹": 1181, "quartiles_cm⁻¹": [1320, 1320, 1320]}, {"axis": "0.00 -0.81 0.59", "force_constant_eV/Å²": 11.6, "own_wavenumber_cm⁻¹": 474, "quartiles_cm⁻¹": [270, 350, 550]}, {"axis": "0.00 0.59 0.81", "force_constant_eV/Å²": 4.96, "own_wavenumber_cm⁻¹": 310, "quartiles_cm⁻¹": [220, 260, 330]}]}], "bonds_by_method_Å": {"mean from N#1 to Si#3 and Si#2": {"r²SCAN": 1.618, "HSE06": 1.615, "PBEsol": 1.627, "RPBE": 1.632}}, "host_crystal": {"primitive_cell_Å": ["0.0000 0.0000 4.8559", "4.4423 2.7505 0.0000", "-4.4423 2.7505 0.0000"], "supercell_matrices": {"80 sites": [[0, 2, 0], [1, -1, -2], [-2, 1, 0]]}}, "run_times": ["r²SCAN relaxation, force constants and local modes, in VASP, in the small cell (80 atoms): 1,369 s on 16 vCPUs (AMD EPYC).", "HSE06 relaxation and displacements, in VASP, in the small cell (80 atoms): 1,230 s on 32 vCPUs (Intel Xeon).", "PBEsol relaxation and displacements, in VASP, in the small cell (80 atoms): 224 s on 16 vCPUs (Intel Xeon).", "RPBE relaxation and displacements, in VASP, in the small cell (80 atoms): 347 s on 16 vCPUs (Intel Xeon).", "r²SCAN single point at another spin, in VASP, in the small cell (80 atoms): 119 s on 16 vCPUs (AMD EPYC)."]}